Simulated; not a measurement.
{"material": "R-3m CuRhO₂(10-14) on F-43m CdTe(110)", "family": "junctions of semiconductors and insulators", "design": {"substrate": "CdTe", "film": "CuRhO2", "fit": 1}, "method": "One abrupt interface between two stoichiometric slabs in vacuum, at 0 K, with the film strained to the substrate. Indices are on the axes of each space group's standard setting. Each crystal was relaxed beforehand in r²SCAN+rVV10 in VASP. The learned potential PET-MAD ranked its faces and endings, and with D3 chose the arrangement, and but for magnetic metals and some other magnets set the film's thinning and inner displacements and each slab's far face, which DFT holds as they are. r²SCAN+rVV10 in our DFT code (PAW, 480 eV, dipole correction) relaxed up to 6 Å on each side of the interface, and the same atoms of each slab alone, for up to three pairs of endings. The values are those of the pair with the highest work of separation less the cost of its two cuts, which is the potential's less what the bare slabs gain in DFT. That pair's bare film is then compared, by its shape, with a table, made once beforehand, of the substrates that this library's calculations relaxed for the same cut of its face. Here the most like of them lies clearly above the lowest in a cell that tiles this one, of those with no more paired anions. So the film is also started from that lowest slab, strained to fit, and relaxed and run in the same way as the search's. It ends 0.35 J/m² lower, so the work of separation, the film's bare levels and the dipole are that film's. The field that carries the film's band edges to the interface in the joined cell is still fitted with the search's own film. Band edges are those of the unstrained bulk crystals in HSE06, plus any spin–orbit shift, lined up by the atoms' potentials in each slab's middle, and followed to the interface along any field there. The spin–orbit shifts of CdTe and CuRhO₂ are from r²SCAN in VASP.", "check_against_measurements": {"summary": "The valence offsets were compared with published measurements on 103 pairs, whatever face was measured, and the conduction offsets on 40, many of them derived from measured gaps. They were 0.91 and 0.93 eV off (root mean square). Half of the valence offsets were within 0.38 eV, but 19 missed by over 1 eV, and the worst by 3.9 eV. Sorted afterwards, those with a face that is said to be made neutral by a partly filled plane, or with a warning of a field, did no better than predicting no change, and those with a gap of over 6 eV were about 1.2 eV off. The work and the dipole are unchecked. About a fifth of the library was added after this comparison: most of its magnets, ordered alloys and semimetals, every crystal of over 24 atoms, and those with Pr, Nd or a noble gas.", "properties": {"valence offset": {"bar": "missed, with a mean error in a change of 0.92 eV, against a bar of 0.35 and 1.76 for predicting no change", "least_change_taken_as_resolved": "0.95 eV"}, "conduction offset": {"bar": "missed, with a mean error in a change of 0.70 eV, against a bar of 0.35 and 1.42 for predicting no change", "least_change_taken_as_resolved": "0.95 eV"}}}, "known_limit": "Our DFT code often warns that a k-mesh, which is shifted off Γ, lacks the crystal's symmetry. For 107 bulk crystals with that warning, the HSE06 gaps were within 0.1 eV of VASP's. Its effect on the slabs is untested.", "warnings": ["Nothing tests how far the two crystals would react in time, or whether this interface could be grown. Other faces, endings or oxygen contents can give very different values."], "caution": "Some of these results are doubtful; see the notes after them.", "substrate": {"formula": "CdTe", "space_group": "F-43m", "lattice_lengths_A": [6.527, 6.527, 6.527], "face": "(110)", "cells_in_the_ending": 1, "outer_planes_before_relaxing": "CdTe, CdTe at 2.3 Å", "on_the_relaxed_bare_face": "each element's outermost atom lies at a depth of 0.0 Å for Te and 0.8 Å for Cd", "hse06_gap_eV": 1.29, "r2scan_rvv10_gap_without_spin_orbit_coupling_eV": 1.17, "spin_orbit_coupling_included": true, "bare_ionisation_energy_eV": 5.46, "bare_electron_affinity_eV": 4.17}, "film": {"formula": "CuRhO2", "space_group": "R-3m", "lattice_lengths_A": [3.072, 3.072, 17.074], "face": "(10-14)", "cells_in_the_ending": 1, "outer_planes_before_relaxing": "O, CuRh at 1.3 Å, O at 2.3 Å, O at 2.6 Å", "on_the_relaxed_bare_face": "each element's outermost atom lies at a depth of 0.0 Å for O, 0.9 Å for Cu and 1.0 Å for Rh", "note": "The lattice lengths are the unstrained crystal's, and the bare levels the strained film's.", "hse06_gap_eV": 2.27, "r2scan_rvv10_gap_without_spin_orbit_coupling_eV": 1.0, "spin_orbit_coupling_included": true, "bare_ionisation_energy_eV": 6.89, "bare_electron_affinity_eV": 4.62}, "fit": "3 cells of CuRhO₂(10-14) on 2 of CdTe(110), with [20-2-1] along [001], in 60.2 Å² and 160 atoms; the film is strained by +0.2% and −2.7% in the plane and +2.3% along its normal", "values": {"valence_offset_eV": -1.04, "conduction_offset_eV": -0.06, "work_of_separation_J_per_m2": 0.99, "shortest_distance_across_A": 2.16, "interface_dipole_eV": 0.39, "alignment": "between types I and II, as the two conduction edges are nearly level"}, "standard_errors": {}, "definitions": {"valence_offset_eV": "The film's valence edge less the substrate's.", "conduction_offset_eV": "The film's conduction edge less the substrate's.", "work_of_separation_J_per_m2": "The energy to part the interface into two relaxed slabs, with the film still strained.", "shortest_distance_across_A": "The shortest distance between an atom of the substrate and one of the film.", "interface_dipole_eV": "How far joining raises the film's levels against the substrate's, from where a common vacuum level puts them."}, "search": ["the learned potential PET-MAD, with D3's dispersion, relaxed 32 placings, and has a work of separation of 1.17 J/m² for this one, against its own bare slabs", "CdTe ends, before relaxing and in one cell of its face, in CdTe, CdTe at 2.3 Å", "CuRhO₂ ends, before relaxing and in one cell of its face, in O, CuRh at 1.3 Å, O at 2.3 Å, O at 2.6 Å"], "other_endings": [], "bonding": "shortest distance across 2.16 Å (O–Cd, the film's atom first); contacts within 1.17 times their covalent radii and 0.7 Å of both atoms' shortest: O–Cd 5.0 per nm² at 2.16–2.41 Å, Cu–Te 5.0 per nm² at 2.48–2.54 Å, Rh–Te 5.0 per nm² at 2.58–2.95 Å, Cu–Cd 5.0 per nm² at 2.63–2.85 Å", "structure": {"cell_A": [[0.0, 6.527, 0.0], [-9.23, 0.0, 0.0], [0.0, 0.0, 57.6]], "symbols": "Cd Te Cd Te Cd Te Cd Te Cd Te Cd Te Cd Te Cd Te Cd Te Cd Te Cd Te Cd Te Cd Te Cd Te Cd Te Cd Te Cd Te Cd Te Cd Te Cd Te O Cu Rh O O Cu Rh O O Cu Rh O O Cu Rh O O Cu Rh O O Cu Rh O O Cu Rh O O Cu Rh O O Cu Rh O O Cu Rh O O Cu Rh O O Cu Rh O O Cu Rh O O Cu Rh O O Cu Rh O O Cu Rh O O Cu Rh O O Cu Rh O O Cu Rh O O Cu Rh O O Cu Rh O O Cu Rh O O Cu Rh O O Cu Rh O O Cu Rh O O Cu Rh O O Cu Rh O O Cu Rh O O Cu Rh O O Cu Rh O", "substrate_atoms": 40, "positions_from_the_learned_potential_A": [[-2.31, 3.73, 7.47], [-4.62, 5.04, 6.66], [-4.62, 6.46, 9.08], [-2.31, 1.58, 9.21], [-2.31, 3.26, 11.47], [-4.62, 4.9, 11.47], [-4.62, 6.53, 13.78], [-2.31, 1.63, 13.78], [-2.31, 3.26, 16.09], [-4.62, 4.9, 16.09], [-4.62, 0.0, 18.4], [-2.31, 1.63, 18.4], [-2.31, 3.26, 20.7], [-4.62, 4.9, 20.7], [-4.62, 0.0, 23.01], [-2.31, 1.63, 23.01], [-2.49, 3.09, 25.48], [-4.71, 4.82, 25.15], [-3.5, 5.51, 27.55], [-1.44, 0.84, 27.25], [-6.93, 3.73, 7.47], [-0.0, 5.04, 6.66], [-0.0, 6.46, 9.08], [-6.93, 1.58, 9.21], [-6.92, 3.26, 11.47], [0.0, 4.9, 11.47], [-9.23, 6.53, 13.78], [-6.92, 1.63, 13.78], [-6.92, 3.26, 16.09], [-9.23, 4.9, 16.09], [0.0, 0.0, 18.4], [-6.92, 1.63, 18.4], [-6.92, 3.26, 20.7], [0.0, 4.9, 20.7], [0.0, 0.0, 23.01], [-6.92, 1.63, 23.01], [-6.84, 3.06, 25.62], [-0.02, 4.45, 24.89], [-8.66, 5.29, 27.45], [-6.52, 0.75, 27.64], [-4.75, 2.64, 50.94], [-6.29, 4.86, 49.21], [-6.29, 2.58, 49.85], [-6.28, 0.08, 48.74], [-7.83, 2.31, 48.49], [-4.75, 3.78, 47.41], [-4.75, 0.57, 47.55], [-4.74, 5.36, 46.47], [-6.28, 1.02, 46.24], [-6.28, 2.52, 45.22], [-6.28, 5.79, 45.22], [-6.28, 4.02, 44.2], [-7.82, 6.18, 43.93], [-4.74, 1.15, 42.91], [-4.74, 4.42, 42.91], [-4.74, 2.65, 41.88], [-6.28, 4.81, 41.62], [-6.28, 6.31, 40.6], [-6.28, 3.05, 40.6], [-6.28, 1.28, 39.57], [-7.82, 3.44, 39.31], [-4.74, 4.94, 38.29], [-4.74, 1.68, 38.29], [-4.74, 6.44, 37.26], [-6.28, 2.07, 37.0], [-6.28, 3.57, 35.98], [-6.28, 0.31, 35.98], [-6.28, 5.07, 34.95], [-7.82, 0.7, 34.69], [-4.79, 2.21, 33.67], [-4.74, 5.47, 33.67], [-4.76, 3.71, 32.64], [-6.28, 5.93, 32.41], [-6.21, 0.96, 31.47], [-6.27, 4.17, 31.35], [-6.2, 2.43, 30.39], [-7.87, 4.59, 30.14], [-5.04, 6.39, 29.48], [-4.79, 2.82, 28.94], [-6.37, 3.55, 27.86], [-7.83, 2.64, 50.94], [-0.13, 4.86, 49.21], [-0.13, 2.58, 49.85], [-0.13, 0.08, 48.74], [-1.67, 2.31, 48.49], [-7.83, 3.78, 47.41], [-7.82, 0.57, 47.55], [-7.82, 5.36, 46.47], [-0.13, 1.02, 46.24], [-0.13, 2.52, 45.22], [-0.13, 5.79, 45.22], [-0.13, 4.02, 44.2], [-1.67, 6.18, 43.93], [-7.82, 1.15, 42.91], [-7.82, 4.42, 42.91], [-7.82, 2.65, 41.88], [-0.13, 4.81, 41.62], [-0.13, 6.31, 40.6], [-0.13, 3.05, 40.6], [-0.13, 1.28, 39.57], [-1.67, 3.44, 39.31], [-7.82, 4.94, 38.29], [-7.82, 1.68, 38.29], [-7.82, 6.44, 37.26], [-0.13, 2.07, 37.0], [-0.13, 3.57, 35.98], [-0.13, 0.31, 35.98], [-0.13, 5.07, 34.95], [-1.67, 0.7, 34.69], [-7.76, 2.21, 33.68], [-7.82, 5.47, 33.68], [-7.77, 3.71, 32.65], [-0.13, 5.87, 32.4], [-0.16, 0.86, 31.4], [-0.13, 4.08, 31.39], [-0.12, 2.33, 30.36], [-1.66, 4.54, 30.15], [-7.8, 6.46, 29.66], [-7.73, 2.71, 29.05], [-0.01, 3.25, 27.89], [-1.67, 2.64, 50.94], [-3.21, 4.86, 49.21], [-3.21, 2.58, 49.85], [-3.21, 0.08, 48.74], [-4.75, 2.31, 48.49], [-1.67, 3.78, 47.41], [-1.67, 0.57, 47.55], [-1.67, 5.36, 46.47], [-3.21, 1.02, 46.24], [-3.21, 2.52, 45.22], [-3.21, 5.79, 45.22], [-3.21, 4.02, 44.2], [-4.74, 6.18, 43.93], [-1.67, 1.15, 42.91], [-1.67, 4.42, 42.91], [-1.67, 2.65, 41.88], [-3.21, 4.81, 41.62], [-3.21, 6.31, 40.6], [-3.21, 3.05, 40.6], [-3.21, 1.28, 39.57], [-4.74, 3.44, 39.31], [-1.67, 4.94, 38.29], [-1.67, 1.68, 38.29], [-1.67, 6.44, 37.26], [-3.21, 2.07, 37.0], [-3.21, 3.57, 35.98], [-3.21, 0.31, 35.98], [-3.21, 5.07, 34.95], [-4.74, 0.7, 34.69], [-1.68, 2.21, 33.7], [-1.67, 5.47, 33.67], [-1.69, 3.69, 32.67], [-3.21, 5.88, 32.36], [-3.26, 0.83, 31.27], [-3.21, 4.09, 31.35], [-3.24, 2.34, 30.26], [-4.69, 4.59, 30.06], [-1.56, 6.28, 29.45], [-1.63, 2.75, 28.99], [-3.16, 3.34, 27.76]], "relaxed_positions_A": [[-2.31, 3.73, 7.47], [-4.62, 5.04, 6.66], [-4.62, 6.46, 9.08], [-2.31, 1.58, 9.21], [-2.31, 3.26, 11.47], [-4.62, 4.9, 11.47], [-4.62, 6.53, 13.78], [-2.31, 1.63, 13.78], [-2.31, 3.26, 16.09], [-4.62, 4.9, 16.09], [-4.62, 0.0, 18.4], [-2.31, 1.63, 18.4], [-2.31, 3.26, 20.7], [-4.62, 4.9, 20.7], [-4.62, 0.0, 23.01], [-2.31, 1.63, 23.01], [-2.47, 3.11, 25.46], [-4.69, 4.8, 25.15], [-3.55, 5.53, 27.56], [-1.51, 0.88, 27.26], [-6.93, 3.73, 7.47], [-0.0, 5.04, 6.66], [-0.0, 6.46, 9.08], [-6.93, 1.58, 9.21], [-6.92, 3.26, 11.47], [0.0, 4.9, 11.47], [-9.23, 6.53, 13.78], [-6.92, 1.63, 13.78], [-6.92, 3.26, 16.09], [-9.23, 4.9, 16.09], [0.0, 0.0, 18.4], [-6.92, 1.63, 18.4], [-6.92, 3.26, 20.7], [0.0, 4.9, 20.7], [0.0, 0.0, 23.01], [-6.92, 1.63, 23.01], [-6.83, 3.06, 25.64], [0.01, 4.44, 24.89], [-8.72, 5.35, 27.45], [-6.52, 0.82, 27.67], [-4.76, 2.63, 50.95], [-6.3, 4.85, 49.23], [-6.3, 2.57, 49.86], [-6.29, 0.07, 48.75], [-7.83, 2.3, 48.5], [-4.76, 3.77, 47.43], [-4.75, 0.56, 47.57], [-4.75, 5.35, 46.49], [-6.29, 1.01, 46.26], [-6.29, 2.51, 45.24], [-6.29, 5.78, 45.24], [-6.29, 4.01, 44.21], [-7.83, 6.17, 43.95], [-4.75, 1.14, 42.93], [-4.75, 4.41, 42.93], [-4.75, 2.64, 41.9], [-6.29, 4.8, 41.64], [-6.29, 6.3, 40.62], [-6.29, 3.04, 40.62], [-6.29, 1.27, 39.59], [-7.83, 3.43, 39.33], [-4.75, 4.93, 38.31], [-4.75, 1.67, 38.31], [-4.75, 6.43, 37.28], [-6.29, 2.06, 37.02], [-6.29, 3.56, 35.99], [-6.29, 0.3, 35.99], [-6.29, 5.06, 34.97], [-7.83, 0.69, 34.71], [-4.79, 2.2, 33.68], [-4.75, 5.47, 33.69], [-4.77, 3.7, 32.66], [-6.29, 5.93, 32.44], [-6.24, 0.96, 31.49], [-6.28, 4.16, 31.37], [-6.23, 2.42, 30.41], [-7.89, 4.6, 30.17], [-5.09, 6.36, 29.52], [-4.79, 2.82, 28.98], [-6.35, 3.6, 27.93], [-7.83, 2.63, 50.95], [-0.14, 4.85, 49.23], [-0.14, 2.57, 49.86], [-0.14, 0.07, 48.75], [-1.68, 2.3, 48.5], [-7.83, 3.77, 47.43], [-7.83, 0.56, 47.57], [-7.83, 5.35, 46.49], [-0.14, 1.01, 46.26], [-0.14, 2.51, 45.24], [-0.14, 5.78, 45.24], [-0.14, 4.01, 44.21], [-1.68, 6.17, 43.95], [-7.83, 1.14, 42.93], [-7.83, 4.41, 42.93], [-7.83, 2.64, 41.9], [-0.14, 4.8, 41.64], [-0.14, 6.3, 40.62], [-0.14, 3.04, 40.62], [-0.14, 1.27, 39.59], [-1.68, 3.43, 39.33], [-7.83, 4.93, 38.31], [-7.83, 1.67, 38.31], [-7.83, 6.43, 37.28], [-0.14, 2.06, 37.02], [-0.14, 3.56, 35.99], [-0.14, 0.3, 35.99], [-0.14, 5.06, 34.97], [-1.68, 0.69, 34.71], [-7.77, 2.2, 33.69], [-7.83, 5.47, 33.69], [-7.78, 3.7, 32.67], [-0.14, 5.87, 32.42], [-0.17, 0.85, 31.41], [-0.14, 4.08, 31.41], [-0.13, 2.33, 30.38], [-1.66, 4.55, 30.18], [-7.8, 6.44, 29.67], [-7.75, 2.75, 29.06], [-0.05, 3.32, 27.93], [-1.68, 2.63, 50.95], [-3.22, 4.85, 49.23], [-3.22, 2.57, 49.86], [-3.22, 0.07, 48.75], [-4.76, 2.3, 48.5], [-1.68, 3.77, 47.43], [-1.68, 0.56, 47.57], [-1.68, 5.35, 46.49], [-3.22, 1.01, 46.26], [-3.21, 2.51, 45.24], [-3.21, 5.78, 45.24], [-3.21, 4.01, 44.21], [-4.75, 6.17, 43.95], [-1.68, 1.14, 42.93], [-1.68, 4.41, 42.93], [-1.68, 2.64, 41.9], [-3.21, 4.8, 41.64], [-3.21, 6.3, 40.62], [-3.21, 3.04, 40.62], [-3.21, 1.27, 39.59], [-4.75, 3.43, 39.33], [-1.68, 4.93, 38.31], [-1.68, 1.67, 38.31], [-1.68, 6.43, 37.28], [-3.21, 2.06, 37.02], [-3.21, 3.56, 35.99], [-3.21, 0.3, 35.99], [-3.21, 5.06, 34.97], [-4.75, 0.69, 34.71], [-1.69, 2.2, 33.72], [-1.68, 5.46, 33.69], [-1.7, 3.68, 32.69], [-3.22, 5.87, 32.39], [-3.24, 0.84, 31.32], [-3.21, 4.08, 31.38], [-3.24, 2.34, 30.3], [-4.69, 4.58, 30.09], [-1.58, 6.29, 29.47], [-1.64, 2.77, 29.01], [-3.18, 3.38, 27.83]], "largest_force_eV_per_A": 0.017}, "notes_on_the_results": {"warnings": ["Alone, the slab of CuRhO₂ carries a field, by which its bare levels were moved 0.14 eV.", "Alone, the slab of CuRhO₂ has states deep in its gap, as a face that isn't fully reconstructed does. Its bare levels, the dipole and the work may therefore be far from a real surface's, and so may the line-up where the crystals hardly bond.", "The joined cell has next to no gap in r²SCAN, so the offsets depend on how the states there are filled.", "The joined cell has rearranged, moving an atom of Cd in CdTe by 1.5 Å, and another search could end elsewhere.", "Alone, the slab of CuRhO₂ has rearranged, moving an atom of O by 2.3 Å. Its bare levels are that slab's, and the work is measured against it.", "The joined cell is the search's own, and wasn't started again from the lower bare film, so it may not be the lowest. A lower one would have a higher work, and could have another line-up and dipole.", "The comparison with measurements had each search's own bare slabs and joined cell, so it doesn't test a work that is found this way."]}, "run_times": ["structure search with the learned potential PET-MAD and D3 (160 atoms): 299 s on 16 vCPUs (AMD EPYC).", "r²SCAN+rVV10 potentials and edges of a bulk crystal in our DFT code, 2 runs (2 to 4 atoms): 4 to 7 s each on 16 vCPUs (AMD EPYC).", "HSE06 band edges of a bulk crystal in our DFT code, 2 runs (2 to 4 atoms): 7 to 9 s each on 16 vCPUs (AMD EPYC).", "r²SCAN+rVV10 relaxation of a slab in our DFT code, 3 runs (40 to 160 atoms): 30 to 831 s each on 16 vCPUs (AMD EPYC).", "r²SCAN+rVV10 single point of a slab in our DFT code, 3 runs (40 to 160 atoms): 30 to 238 s each on 16 vCPUs (AMD EPYC).", "r²SCAN+rVV10 relaxation of the film that starts from the table's slab in our DFT code (120 atoms): 299 s on 16 vCPUs (Intel Xeon).", "r²SCAN+rVV10 single point of the film that starts from the table's slab in our DFT code (120 atoms): 54 s on 16 vCPUs (Intel Xeon).", "HSE06 band edges of CdTe, at listed points and over the zone, in our DFT code (2 atoms): 10 s on 16 vCPUs (AMD EPYC).", "HSE06 band edges of CuRhO₂, at listed points and over the zone, in our DFT code (4 atoms): 11 s on 16 vCPUs (AMD EPYC)."]}